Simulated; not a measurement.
{"material": "Pnma Ba₃GeO(010) on I4/mmm Tb₂O₂Te(102)", "family": "junctions of semiconductors and insulators", "design": {"substrate": "Tb2O2Te", "film": "Ba3GeO", "fit": 1}, "method": "One abrupt interface between two stoichiometric slabs in vacuum, at 0 K, with the film strained to the substrate. Indices are on the axes of each space group's standard setting. Each crystal was relaxed beforehand in r²SCAN+rVV10 in VASP. The learned potential PET-MAD ranked its faces and endings, and with D3 chose the arrangement, and but for magnetic metals and some other magnets set the film's thinning and inner displacements and each slab's far face, which DFT holds as they are. r²SCAN+rVV10 in our DFT code (PAW, 480 eV, dipole correction) relaxed up to 6 Å on each side of the interface, and the same atoms of each slab alone, for up to three pairs of endings. The values are those of the pair with the highest work of separation less the cost of its two cuts, which is the potential's less what the bare slabs gain in DFT. Band edges are those of the unstrained bulk crystals in HSE06, plus any spin–orbit shift from r²SCAN in VASP, lined up by the atoms' potentials in each slab's middle, and followed to the interface along any field there.", "check_against_measurements": {"summary": "The valence offsets were compared with published measurements on 103 pairs, whatever face was measured, and the conduction offsets on 40, many of them derived from measured gaps. They were 0.91 and 0.93 eV off (root mean square). Half of the valence offsets were within 0.38 eV, but 19 missed by over 1 eV, and the worst by 3.9 eV. Sorted afterwards, those with a face that is said to be made neutral by a partly filled plane, or with a warning of a field, did no better than predicting no change, and those with a gap of over 6 eV were about 1.2 eV off. The work and the dipole are unchecked. About a fifth of the library was added after this comparison: most of its magnets, ordered alloys and semimetals, every crystal of over 24 atoms, and those with Pr, Nd or a noble gas.", "properties": {"valence offset": {"bar": "missed, with a mean error in a change of 0.92 eV, against a bar of 0.35 and 1.76 for predicting no change", "least_change_taken_as_resolved": "0.95 eV"}, "conduction offset": {"bar": "missed, with a mean error in a change of 0.70 eV, against a bar of 0.35 and 1.42 for predicting no change", "least_change_taken_as_resolved": "0.95 eV"}}}, "known_limit": "Where our DFT code holds a lanthanide's 4f shell in the core, it uses pslibrary's PAW files with an added f projector. That projector was set by agreement with VASP, so a repeat in VASP isn't wholly independent.", "warnings": ["The 4f electrons of Tb are held in the core, as for a trivalent atom, by pslibrary's PAW files with an added f projector that was set by agreement with VASP.", "Nothing tests how far the two crystals would react in time, or whether this interface could be grown. Other faces, endings or oxygen contents can give very different values."], "caution": "Some of these results are doubtful; see the notes after them.", "substrate": {"formula": "Tb2O2Te", "space_group": "I4/mmm", "lattice_lengths_A": [3.917, 3.917, 12.436], "face": "(102)", "cells_in_the_ending": 1, "outer_planes_before_relaxing": "Tb, O₂Te at 0.6 Å, Tb at 1.2 Å, Tb at 1.7 Å", "on_the_relaxed_bare_face": "each element's outermost atom lies at a depth of 0.0 Å for Tb, 0.3 Å for O and 0.4 Å for Te", "hse06_gap_eV": 1.76, "r2scan_rvv10_gap_without_spin_orbit_coupling_eV": 1.54, "spin_orbit_coupling_included": true, "bare_ionisation_energy_eV": 3.9, "bare_electron_affinity_eV": 2.13}, "film": {"formula": "Ba3GeO", "space_group": "Pnma", "lattice_lengths_A": [7.586, 10.701, 7.507], "face": "(010)", "cells_in_the_ending": 1, "outer_planes_before_relaxing": "O, Ba₂ at 0.4 Å, Ba₂Ge₂ at 2.7 Å (the cut goes through a plane of O₂, and leaves it partly filled, with O)", "on_the_relaxed_bare_face": "each element's outermost atom lies at a depth of 0.0 Å for O, 0.1 Å for Ba and 2.4 Å for Ge", "note": "The lattice lengths are the unstrained crystal's, and the bare levels the strained film's.", "hse06_gap_eV": 0.58, "r2scan_rvv10_gap_without_spin_orbit_coupling_eV": 0.47, "spin_orbit_coupling_included": true, "bare_ionisation_energy_eV": 1.95, "bare_electron_affinity_eV": 1.37}, "fit": "2 cells of Ba₃GeO(010) on 2 of Tb₂O₂Te(102), with [100] along [010], in 115.1 Å² and 240 atoms; the film is strained by +3.3% and −2.1% in the plane and −0.3% along its normal", "values": {"valence_offset_eV": 1.41, "conduction_offset_eV": 0.23, "work_of_separation_J_per_m2": 1.15, "shortest_distance_across_A": 2.12, "interface_dipole_eV": -0.54, "alignment": "staggered (type II), with the lower conduction edge in Tb₂O₂Te and the higher valence edge in Ba₃GeO"}, "standard_errors": {}, "definitions": {"valence_offset_eV": "The film's valence edge less the substrate's.", "conduction_offset_eV": "The film's conduction edge less the substrate's.", "work_of_separation_J_per_m2": "The energy to part the interface into two relaxed slabs, with the film still strained.", "shortest_distance_across_A": "The shortest distance between an atom of the substrate and one of the film.", "interface_dipole_eV": "How far joining raises the film's levels against the substrate's, from where a common vacuum level puts them."}, "search": ["the learned potential PET-MAD, with D3's dispersion, relaxed 32 placings, and has a work of separation of 1.14 J/m² for this one", "Tb₂O₂Te ends, before relaxing and in one cell of its face, in Tb, O₂Te at 0.6 Å, Tb at 1.2 Å, Tb at 1.7 Å", "Ba₃GeO ends, before relaxing and in one cell of its face, in O, Ba₂ at 0.4 Å, Ba₂Ge₂ at 2.7 Å (the cut goes through a plane of O₂, and leaves it partly filled, with O)", "the potential has no spin, and was given Y in place of Tb"], "other_endings": [], "bonding": "shortest distance across 2.12 Å (O–Tb, the film's atom first); contacts within 1.17 times their covalent radii and 0.7 Å of both atoms' shortest: O–Tb 1.7 per nm² at 2.12–2.16 Å, Ba–O 2.6 per nm² at 2.62–2.71 Å, Ba–Te 0.9 per nm² at 3.30 Å, Ge–Tb 0.9 per nm² at 3.56 Å", "structure": {"cell_A": [[7.834, 0.0, 0.0], [0.0, 14.698, 0.0], [0.0, 0.0, 64.0]], "symbols": "Tb O O Te Tb Tb O O Te Tb Tb O O Te Tb Tb O O Te Tb Tb O O Te Tb Tb O O Te Tb Tb O O Te Tb Tb O O Te Tb Tb O O Te Tb Tb O O Te Tb Tb O O Te Tb Tb O O Te Tb Tb O O Te Tb Tb O O Te Tb Tb O O Te Tb Tb O O Te Tb Tb O O Te Tb Tb O O Te Tb Tb O O Te Tb Tb O O Te Tb Tb O O Te Tb Tb O O Te Tb Tb O O Te Tb Tb O O Te Tb Tb O O Te Tb Tb O O Te Tb Tb O O Te Tb Tb O O Te Tb O Ba Ba Ba Ba Ge Ge Ba Ba O O Ba Ba Ba Ba Ge Ge Ba Ba O O Ba Ba Ba Ba Ge Ge Ba Ba O O Ba Ba Ba Ba Ge Ge Ba Ba O O Ba Ba Ba Ba Ge Ge Ba Ba O O Ba Ba Ba Ba Ge Ge Ba Ba O O Ba Ba Ba Ba Ge Ge Ba Ba O O Ba Ba Ba Ba Ge Ge Ba Ba O O Ba Ba Ba Ba Ge Ge Ba Ba O O Ba Ba Ba Ba Ge Ge Ba Ba O", "substrate_atoms": 140, "positions_from_the_learned_potential_A": [[3.92, 8.6, 7.03], [1.96, 2.41, 7.48], [1.96, 9.52, 7.28], [1.95, 6.06, 7.39], [7.83, 3.32, 8.03], [1.96, 0.51, 8.66], [7.83, 8.83, 9.12], [7.83, 1.44, 9.14], [7.83, 12.56, 9.04], [1.96, 9.8, 9.55], [3.92, 6.85, 10.18], [1.96, 0.5, 10.82], [1.96, 7.82, 10.72], [1.96, 4.13, 10.72], [7.83, 1.39, 11.4], [1.96, 13.17, 11.8], [0.0, 6.76, 12.38], [-0.0, 14.11, 12.38], [0.0, 10.44, 12.38], [1.96, 7.69, 12.96], [3.92, 4.79, 13.45], [1.96, 13.07, 14.04], [1.96, 5.72, 14.04], [1.96, 2.05, 14.04], [0.0, 14.0, 14.62], [1.96, 11.1, 15.11], [0.0, 4.68, 15.69], [-0.0, 12.03, 15.69], [-0.0, 8.35, 15.69], [1.96, 5.6, 16.28], [3.92, 2.71, 16.77], [1.96, 10.98, 17.35], [1.96, 3.63, 17.35], [1.96, 14.66, 17.35], [0.0, 11.91, 17.94], [1.96, 9.01, 18.42], [0.0, 2.59, 19.01], [-0.0, 9.94, 19.01], [-0.0, 6.26, 19.01], [1.96, 3.52, 19.59], [3.92, 0.62, 20.08], [1.96, 8.89, 20.66], [1.96, 1.55, 20.66], [1.96, 12.57, 20.66], [0.0, 9.82, 21.25], [1.96, 6.92, 21.74], [0.0, 0.5, 22.32], [-0.0, 7.85, 22.32], [-0.0, 4.18, 22.32], [1.96, 1.43, 22.91], [3.92, 13.23, 23.39], [1.96, 6.81, 23.98], [1.96, 14.16, 23.98], [1.96, 10.48, 23.98], [0.02, 7.74, 24.52], [1.98, 4.83, 24.99], [7.82, 13.12, 25.65], [0.03, 5.75, 25.54], [0.07, 2.05, 25.67], [1.95, 14.06, 26.15], [3.87, 11.18, 26.78], [1.99, 4.78, 27.32], [1.92, 12.1, 27.26], [1.95, 8.38, 27.4], [7.83, 5.65, 27.71], [2.04, 2.97, 28.61], [3.91, 11.29, 29.02], [7.7, 3.75, 28.92], [7.6, 0.12, 29.24], [1.9, 12.28, 29.47], [7.83, 8.6, 7.03], [5.88, 2.41, 7.48], [5.87, 9.52, 7.28], [5.87, 6.06, 7.39], [3.92, 3.32, 8.03], [5.88, 0.51, 8.66], [3.92, 8.83, 9.12], [3.92, 1.44, 9.14], [3.91, 12.56, 9.04], [5.87, 9.8, 9.55], [7.83, 6.85, 10.18], [5.88, 0.5, 10.82], [5.88, 7.82, 10.72], [5.88, 4.13, 10.72], [3.92, 1.39, 11.4], [5.88, 13.17, 11.8], [3.92, 6.76, 12.38], [3.92, 14.11, 12.38], [3.92, 10.44, 12.38], [5.88, 7.69, 12.96], [7.83, 4.79, 13.45], [5.88, 13.07, 14.04], [5.88, 5.72, 14.04], [5.88, 2.05, 14.04], [3.92, 14.0, 14.62], [5.88, 11.1, 15.11], [3.92, 4.68, 15.69], [3.92, 12.03, 15.69], [3.92, 8.35, 15.69], [5.88, 5.6, 16.28], [7.83, 2.71, 16.77], [5.88, 10.98, 17.35], [5.88, 3.63, 17.35], [5.88, 14.66, 17.35], [3.92, 11.91, 17.94], [5.88, 9.01, 18.42], [3.92, 2.59, 19.01], [3.92, 9.94, 19.01], [3.92, 6.26, 19.01], [5.88, 3.52, 19.59], [7.83, 0.62, 20.08], [5.88, 8.89, 20.66], [5.88, 1.55, 20.66], [5.88, 12.57, 20.66], [3.92, 9.82, 21.25], [5.88, 6.92, 21.74], [3.92, 0.5, 22.32], [3.92, 7.85, 22.32], [3.92, 4.18, 22.32], [5.88, 1.43, 22.91], [7.83, 13.23, 23.39], [5.88, 6.81, 23.98], [5.88, 14.16, 23.98], [5.88, 10.48, 23.98], [3.9, 7.75, 24.51], [5.89, 4.83, 24.89], [3.9, 13.1, 25.62], [3.92, 5.76, 25.54], [3.96, 2.11, 25.57], [5.85, 14.06, 26.16], [7.8, 11.18, 26.79], [5.91, 4.76, 27.09], [5.84, 12.1, 27.25], [5.9, 8.2, 27.87], [3.99, 5.66, 27.7], [5.89, 2.81, 28.03], [7.74, 11.33, 29.04], [4.13, 3.74, 28.83], [3.79, 0.1, 28.72], [5.8, 12.28, 29.44], [2.1, 10.79, 56.97], [3.79, 9.23, 56.83], [0.04, 9.8, 56.91], [6.35, 14.22, 54.64], [2.41, 11.99, 54.81], [1.78, 7.82, 54.64], [5.8, 11.02, 54.6], [7.8, 9.65, 52.42], [3.85, 9.12, 52.45], [6.15, 0.09, 52.09], [2.23, 11.25, 52.0], [4.51, 12.74, 51.61], [0.59, 13.3, 51.6], [6.0, 8.02, 49.34], [2.11, 10.66, 49.34], [2.56, 0.07, 49.34], [6.46, 11.28, 49.34], [0.59, 13.3, 47.08], [4.51, 12.74, 47.07], [2.24, 11.18, 46.67], [6.16, 0.16, 46.67], [3.9, 9.06, 46.26], [7.81, 9.62, 46.28], [6.33, 14.34, 44.0], [2.38, 11.69, 44.01], [1.92, 7.59, 44.01], [5.86, 11.08, 44.0], [7.81, 9.62, 41.73], [3.89, 9.06, 41.75], [6.16, 0.16, 41.34], [2.25, 11.17, 41.34], [4.51, 12.74, 40.94], [0.59, 13.3, 40.93], [6.0, 8.02, 38.67], [2.11, 10.66, 38.67], [2.56, 0.07, 38.67], [6.46, 11.28, 38.67], [0.59, 13.3, 36.41], [4.51, 12.74, 36.4], [2.23, 11.17, 36.01], [6.17, 0.04, 35.93], [3.81, 9.06, 35.52], [7.71, 9.69, 35.43], [6.49, 14.13, 33.28], [2.44, 11.73, 33.31], [1.8, 7.67, 33.43], [5.84, 10.96, 32.89], [0.07, 9.35, 30.74], [3.76, 9.2, 30.62], [1.96, 10.87, 31.04], [2.1, 3.44, 56.97], [3.79, 1.88, 56.83], [0.04, 2.45, 56.91], [6.35, 6.87, 54.64], [2.41, 4.64, 54.81], [1.78, 0.47, 54.64], [5.8, 3.67, 54.6], [7.8, 2.3, 52.42], [3.85, 1.77, 52.45], [6.15, 7.44, 52.09], [2.23, 3.9, 52.0], [4.51, 5.39, 51.61], [0.59, 5.95, 51.6], [6.0, 0.67, 49.34], [2.11, 3.31, 49.34], [2.56, 7.42, 49.34], [6.46, 3.93, 49.34], [0.59, 5.95, 47.08], [4.51, 5.39, 47.07], [2.24, 3.83, 46.67], [6.16, 7.51, 46.67], [3.9, 1.71, 46.26], [7.81, 2.27, 46.28], [6.33, 6.99, 44.0], [2.38, 4.34, 44.01], [1.92, 0.24, 44.01], [5.86, 3.73, 44.0], [7.81, 2.27, 41.73], [3.89, 1.71, 41.75], [6.16, 7.51, 41.34], [2.25, 3.83, 41.34], [4.51, 5.39, 40.94], [0.59, 5.95, 40.93], [6.0, 0.67, 38.67], [2.11, 3.31, 38.67], [2.56, 7.42, 38.67], [6.46, 3.93, 38.67], [0.59, 5.95, 36.41], [4.51, 5.39, 36.4], [2.22, 3.89, 36.02], [6.13, 7.53, 35.89], [3.88, 1.74, 35.66], [7.83, 2.28, 35.63], [6.3, 6.95, 33.35], [2.49, 4.6, 33.16], [1.86, 0.23, 33.58], [5.73, 3.8, 33.68], [7.67, 2.72, 31.36], [3.87, 1.72, 31.58], [2.12, 3.18, 30.78]], "relaxed_positions_A": [[3.92, 8.6, 7.03], [1.96, 2.41, 7.48], [1.96, 9.52, 7.28], [1.95, 6.06, 7.39], [7.83, 3.32, 8.03], [1.96, 0.51, 8.66], [7.83, 8.83, 9.12], [7.83, 1.44, 9.14], [7.83, 12.56, 9.04], [1.96, 9.8, 9.55], [3.92, 6.85, 10.18], [1.96, 0.5, 10.82], [1.96, 7.82, 10.72], [1.96, 4.13, 10.72], [7.83, 1.39, 11.4], [1.96, 13.17, 11.8], [0.0, 6.76, 12.38], [0.0, 14.11, 12.38], [0.0, 10.44, 12.38], [1.96, 7.69, 12.96], [3.92, 4.79, 13.45], [1.96, 13.07, 14.04], [1.96, 5.72, 14.04], [1.96, 2.05, 14.04], [0.0, 14.0, 14.62], [1.96, 11.1, 15.11], [0.0, 4.68, 15.69], [0.0, 12.03, 15.69], [0.0, 8.35, 15.69], [1.96, 5.6, 16.28], [3.92, 2.71, 16.77], [1.96, 10.98, 17.35], [1.96, 3.63, 17.35], [1.96, 14.66, 17.35], [0.0, 11.91, 17.94], [1.96, 9.01, 18.42], [0.0, 2.59, 19.01], [0.0, 9.94, 19.01], [0.0, 6.26, 19.01], [1.96, 3.52, 19.59], [3.92, 0.62, 20.08], [1.96, 8.89, 20.66], [1.96, 1.55, 20.66], [1.96, 12.57, 20.66], [0.0, 9.82, 21.25], [1.96, 6.92, 21.74], [0.0, 0.5, 22.32], [0.0, 7.85, 22.32], [0.0, 4.18, 22.32], [1.96, 1.43, 22.91], [3.92, 13.23, 23.39], [1.96, 6.81, 23.98], [1.96, 14.16, 23.98], [1.96, 10.48, 23.98], [0.02, 7.75, 24.56], [1.98, 4.82, 25.04], [7.82, 13.11, 25.65], [0.03, 5.76, 25.58], [0.1, 2.08, 25.64], [1.94, 14.06, 26.2], [3.88, 11.16, 26.85], [1.98, 4.79, 27.34], [1.92, 12.11, 27.29], [1.96, 8.38, 27.41], [7.83, 5.67, 27.78], [2.03, 2.96, 28.66], [3.91, 11.31, 29.06], [7.7, 3.76, 28.94], [7.63, 0.14, 29.07], [1.91, 12.32, 29.52], [7.83, 8.6, 7.03], [5.88, 2.41, 7.48], [5.87, 9.52, 7.28], [5.87, 6.06, 7.39], [3.92, 3.32, 8.03], [5.88, 0.51, 8.66], [3.92, 8.83, 9.12], [3.92, 1.44, 9.14], [3.91, 12.56, 9.04], [5.87, 9.8, 9.55], [7.83, 6.85, 10.18], [5.88, 0.5, 10.82], [5.88, 7.82, 10.72], [5.88, 4.13, 10.72], [3.92, 1.39, 11.4], [5.88, 13.17, 11.8], [3.92, 6.76, 12.38], [3.92, 14.11, 12.38], [3.92, 10.44, 12.38], [5.88, 7.69, 12.96], [7.83, 4.79, 13.45], [5.88, 13.07, 14.04], [5.88, 5.72, 14.04], [5.88, 2.05, 14.04], [3.92, 14.0, 14.62], [5.88, 11.1, 15.11], [3.92, 4.68, 15.69], [3.92, 12.03, 15.69], [3.92, 8.35, 15.69], [5.88, 5.6, 16.28], [7.83, 2.71, 16.77], [5.88, 10.98, 17.35], [5.88, 3.63, 17.35], [5.88, 14.66, 17.35], [3.92, 11.91, 17.94], [5.88, 9.01, 18.42], [3.92, 2.59, 19.01], [3.92, 9.94, 19.01], [3.92, 6.26, 19.01], [5.88, 3.52, 19.59], [7.83, 0.62, 20.08], [5.88, 8.89, 20.66], [5.88, 1.55, 20.66], [5.88, 12.57, 20.66], [3.92, 9.82, 21.25], [5.88, 6.92, 21.74], [3.92, 0.5, 22.32], [3.92, 7.85, 22.32], [3.92, 4.18, 22.32], [5.88, 1.43, 22.91], [7.83, 13.23, 23.39], [5.88, 6.81, 23.98], [5.88, 14.16, 23.98], [5.88, 10.48, 23.98], [3.91, 7.76, 24.56], [5.9, 4.82, 24.93], [3.9, 13.09, 25.63], [3.93, 5.76, 25.58], [3.99, 2.13, 25.54], [5.85, 14.05, 26.2], [7.8, 11.16, 26.85], [5.91, 4.78, 27.14], [5.84, 12.11, 27.29], [5.89, 8.28, 27.72], [3.98, 5.68, 27.77], [5.89, 2.81, 28.09], [7.75, 11.33, 29.07], [4.11, 3.75, 28.85], [3.81, 0.11, 28.75], [5.82, 12.28, 29.52], [2.06, 10.79, 57.0], [3.75, 9.23, 56.86], [-0.0, 9.8, 56.95], [6.31, 14.22, 54.67], [2.37, 11.99, 54.85], [1.74, 7.82, 54.68], [5.76, 11.02, 54.64], [7.76, 9.65, 52.45], [3.81, 9.12, 52.49], [6.11, 0.09, 52.13], [2.19, 11.25, 52.04], [4.47, 12.74, 51.65], [0.55, 13.3, 51.64], [5.96, 8.02, 49.38], [2.07, 10.66, 49.37], [2.52, 0.07, 49.38], [6.42, 11.28, 49.38], [0.55, 13.3, 47.12], [4.47, 12.74, 47.11], [2.2, 11.18, 46.71], [6.12, 0.16, 46.71], [3.86, 9.06, 46.3], [7.77, 9.62, 46.31], [6.29, 14.34, 44.04], [2.34, 11.69, 44.04], [1.88, 7.59, 44.04], [5.82, 11.08, 44.04], [7.77, 9.62, 41.77], [3.85, 9.06, 41.79], [6.12, 0.16, 41.38], [2.21, 11.18, 41.37], [4.47, 12.74, 40.98], [0.55, 13.3, 40.97], [5.96, 8.02, 38.71], [2.07, 10.66, 38.7], [2.52, 0.07, 38.71], [6.42, 11.28, 38.71], [0.55, 13.3, 36.45], [4.47, 12.74, 36.43], [2.2, 11.16, 36.02], [6.14, 0.02, 35.96], [3.82, 9.06, 35.55], [7.73, 9.68, 35.47], [6.43, 14.18, 33.38], [2.39, 11.74, 33.33], [1.83, 7.71, 33.38], [5.83, 10.96, 32.83], [0.09, 9.33, 30.77], [3.76, 9.21, 30.69], [1.97, 10.86, 31.06], [2.06, 3.44, 57.0], [3.75, 1.88, 56.86], [-0.0, 2.45, 56.95], [6.31, 6.87, 54.67], [2.37, 4.64, 54.85], [1.74, 0.47, 54.68], [5.76, 3.67, 54.64], [7.76, 2.3, 52.45], [3.81, 1.77, 52.49], [6.11, 7.44, 52.13], [2.19, 3.9, 52.04], [4.47, 5.39, 51.65], [0.55, 5.95, 51.64], [5.96, 0.67, 49.38], [2.07, 3.31, 49.37], [2.52, 7.42, 49.38], [6.42, 3.93, 49.38], [0.55, 5.96, 47.12], [4.47, 5.39, 47.11], [2.2, 3.83, 46.71], [6.12, 7.51, 46.71], [3.86, 1.71, 46.3], [7.77, 2.27, 46.31], [6.29, 6.99, 44.04], [2.34, 4.35, 44.04], [1.88, 0.24, 44.04], [5.82, 3.73, 44.04], [7.77, 2.27, 41.77], [3.85, 1.71, 41.79], [6.12, 7.51, 41.38], [2.21, 3.83, 41.37], [4.47, 5.39, 40.98], [0.55, 5.95, 40.97], [5.96, 0.67, 38.71], [2.07, 3.31, 38.7], [2.52, 7.42, 38.71], [6.42, 3.93, 38.71], [0.55, 5.96, 36.45], [4.47, 5.39, 36.43], [2.2, 3.9, 36.03], [6.13, 7.54, 35.9], [3.86, 1.75, 35.7], [7.83, 2.28, 35.68], [6.26, 6.94, 33.37], [2.43, 4.58, 33.22], [1.82, 0.27, 33.58], [5.73, 3.78, 33.71], [7.68, 2.63, 31.41], [3.88, 1.75, 31.62], [2.1, 3.17, 30.8]], "largest_force_eV_per_A": 0.024}, "notes_on_the_results": {"warnings": ["Ba₃GeO's bare levels, and so the dipole, are those of its partly filled plane, and may be far from a real surface's. So may the line-up, where the crystals hardly bond."]}, "run_times": ["structure search with the learned potential PET-MAD and D3 (240 atoms): 461 s on 16 vCPUs (AMD EPYC).", "r²SCAN+rVV10 potentials and edges of a bulk crystal in our DFT code, 2 runs (5 to 20 atoms): 7 to 20 s each on 16 vCPUs (AMD EPYC, Intel Xeon).", "HSE06 band edges of a bulk crystal in our DFT code (5 atoms): 41 s on 16 vCPUs (AMD EPYC).", "HSE06 band edges of a bulk crystal in our DFT code (20 atoms): 7 s on 60 vCPUs (AMD EPYC).", "r²SCAN+rVV10 relaxation of a slab in our DFT code, 3 runs (100 to 240 atoms): 89 to 2,039 s each on 16 vCPUs (AMD EPYC, Intel Xeon).", "r²SCAN+rVV10 single point of a slab in our DFT code (240 atoms): 320 s on 60 vCPUs (Intel Xeon).", "r²SCAN+rVV10 single point of a slab in our DFT code (140 atoms): 312 s on 16 vCPUs (Intel Xeon).", "r²SCAN+rVV10 single point of a slab in our DFT code (100 atoms): 725 s on 16 vCPUs (Intel Xeon)."]}